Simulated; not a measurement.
{"material": "amorphous Si₈₆Y₁₄ oxynitride with 9% N", "family": "silicate, aluminate and oxynitride glasses", "design": {"Al": 0, "Mg": 0, "Sr": 0, "La": 0, "Y": 14, "Sc": 0, "Ta": 0, "Ti": 0, "nitrogen": 9}, "nominal_atomic_percent": {"Si": 30.21, "Y": 4.92, "O": 59.03, "N": 5.84}, "method": "One small cell of this glass, which a learned potential quenched from the melt. r²SCAN in the DFT code relaxed the atoms without spin, in a cell whose volume the potential had set, and HSE06 was run on the result. A gap lies between a cell's highest filled and lowest empty levels at Γ, so tail and defect states count. The formation energy is from the elements' crystals and O₂ and N₂ molecules, with no correction. The quench is many orders of magnitude faster than any real melt's, and the glass has no hydrogen or pores, so a deposited film may be denser or lighter. This composition may crystallise, unmix or lose nitrogen when it is really melted.", "check_against_measurements": "None of these values has been checked against measurements.", "atoms_in_the_cell": {"N": 5, "O": 48, "Si": 24, "Y": 5}, "shows_crystalline_order": false, "formation_energy_ev_per_atom": -2.838, "r2scan_gap_ev": 3.925, "hse06_gap_ev": 4.886, "relaxation": {"converged": true, "steps": 7, "energy_change_ev": -0.102, "largest_force_left_ev_per_angstrom": 0.056}, "structure_from_the_learned_potential": {"cubic_cell_side_angstrom": 10.533, "positions_angstrom": {"N": [[0.318, 7.607, 0.56], [6.949, 3.394, 7.087], [8.843, 1.035, 9.605], [5.176, 3.646, 9.475], [3.41, 1.231, 9.14]], "O": [[5.813, 0.951, 8.168], [9.517, 2.84, 7.895], [0.162, 4.82, 9.579], [6.021, 4.28, 1.301], [3.419, 5.185, 5.379], [1.942, 6.7, 9.297], [10.465, 0.462, 7.202], [9.622, 1.062, 4.132], [6.632, 1.686, 0.488], [7.845, 7.035, 9.94], [6.496, 9.168, 6.216], [4.259, 9.466, 7.433], [4.432, 1.221, 3.332], [7.106, 1.651, 3.437], [5.51, 3.563, 3.901], [8.468, 5.39, 7.738], [2.594, 3.931, 9.59], [7.661, 7.212, 5.038], [1.65, 3.169, 5.489], [1.948, 9.536, 9.924], [5.584, 7.1, 7.758], [4.731, 9.469, 2.067], [7.424, 5.188, 3.23], [3.256, 7.753, 0.676], [7.695, 9.706, 3.865], [3.634, 3.285, 7.27], [1.681, 5.025, 7.363], [9.129, 9.169, 5.921], [4.786, 9.575, 9.924], [7.771, 3.819, 9.79], [7.305, 9.587, 0.157], [9.241, 4.266, 4.658], [8.472, 7.897, 1.821], [9.311, 3.631, 1.974], [8.024, 1.003, 6.871], [2.476, 7.269, 3.979], [4.545, 7.603, 5.423], [0.039, 8.408, 7.92], [2.924, 0.634, 1.27], [4.834, 5.946, 3.303], [9.942, 6.05, 2.759], [5.853, 7.534, 0.719], [2.556, 9.881, 3.543], [0.994, 1.545, 10.36], [1.183, 9.128, 5.582], [5.657, 1.521, 5.612], [0.276, 8.467, 3.168], [8.679, 0.573, 1.72]], "Si": [[6.323, 3.206, 0.037], [9.053, 4.743, 3.077], [10.518, 9.371, 6.664], [10.075, 7.523, 2.045], [7.859, 0.565, 0.309], [8.336, 0.577, 3.323], [1.811, 7.965, 10.429], [6.541, 1.752, 6.945], [2.608, 4.135, 6.325], [7.744, 8.793, 5.222], [3.807, 6.493, 4.506], [7.457, 8.06, 0.602], [4.55, 0.026, 8.63], [5.882, 4.756, 2.864], [3.757, 2.958, 8.882], [4.611, 8.639, 0.69], [9.182, 1.134, 8.024], [2.26, 0.598, 10.3], [5.665, 1.936, 4.068], [5.211, 8.314, 6.732], [8.162, 3.842, 8.134], [1.613, 8.667, 4.073], [3.637, 0.045, 2.574], [1.658, 5.097, 8.992]], "Y": [[10.247, 2.455, 5.519], [5.979, 5.898, 9.415], [10.004, 2.909, 0.077], [7.476, 5.261, 5.653], [9.823, 6.841, 9.074]]}}, "structure_relaxed_by_dft": {"cubic_cell_side_angstrom": 10.533, "positions_angstrom": {"N": [[0.306, 7.605, 0.552], [6.927, 3.376, 7.077], [8.862, 1.049, 9.626], [5.161, 3.631, 9.488], [3.396, 1.225, 9.131]], "O": [[5.801, 0.935, 8.16], [9.502, 2.856, 7.892], [0.167, 4.838, 9.565], [6.007, 4.231, 1.321], [3.448, 5.203, 5.406], [1.965, 6.71, 9.3], [10.471, 0.488, 7.202], [9.642, 1.07, 4.112], [6.645, 1.671, 0.504], [7.886, 7.034, 9.961], [6.498, 9.168, 6.213], [4.249, 9.443, 7.438], [4.438, 1.219, 3.323], [7.126, 1.651, 3.437], [5.517, 3.556, 3.929], [8.371, 5.392, 7.791], [2.589, 3.933, 9.588], [7.691, 7.203, 5.073], [1.674, 3.198, 5.456], [1.926, 9.539, 9.917], [5.585, 7.081, 7.709], [4.762, 9.464, 2.081], [7.391, 5.21, 3.224], [3.245, 7.789, 0.705], [7.713, 9.704, 3.885], [3.634, 3.306, 7.278], [1.681, 5.035, 7.37], [9.13, 9.177, 5.953], [4.769, 9.583, 9.925], [7.744, 3.814, 9.798], [7.305, 9.586, 0.112], [9.191, 4.274, 4.658], [8.469, 7.933, 1.835], [9.275, 3.633, 1.987], [8.022, 0.999, 6.889], [2.461, 7.261, 3.987], [4.561, 7.61, 5.4], [0.077, 8.43, 7.92], [2.946, 0.594, 1.25], [4.818, 5.929, 3.298], [9.926, 6.054, 2.756], [5.862, 7.541, 0.687], [2.563, 9.862, 3.522], [1.024, 1.576, 10.395], [1.187, 9.14, 5.576], [5.66, 1.488, 5.606], [0.28, 8.469, 3.165], [8.684, 0.528, 1.729]], "Si": [[6.307, 3.178, 0.043], [9.022, 4.754, 3.078], [0.002, 9.394, 6.668], [10.074, 7.526, 2.044], [7.875, 0.554, 0.32], [8.35, 0.569, 3.328], [1.809, 7.969, 10.435], [6.538, 1.726, 6.94], [2.607, 4.149, 6.327], [7.756, 8.791, 5.236], [3.798, 6.499, 4.506], [7.463, 8.068, 0.6], [4.53, 0.022, 8.62], [5.868, 4.737, 2.862], [3.742, 2.955, 8.887], [4.616, 8.649, 0.698], [9.185, 1.147, 8.033], [2.25, 0.586, 10.3], [5.677, 1.924, 4.061], [5.21, 8.324, 6.715], [8.129, 3.817, 8.137], [1.61, 8.673, 4.073], [3.653, 0.032, 2.569], [1.666, 5.108, 8.996]], "Y": [[10.253, 2.479, 5.498], [6.082, 5.881, 9.31], [10.028, 2.928, 0.101], [7.404, 5.245, 5.638], [9.843, 6.85, 9.047]]}}, "run_times": ["a learned potential's quench at 7 K/ps in LAMMPS, 4 melts to a run, 4 runs (399 to 401 atoms): 3,589 to 6,549 s each on 4 vCPUs (AMD EPYC).", "a learned potential's quench of 6 small cells in LAMMPS (80 atoms): 354 s on 4 vCPUs (AMD EPYC).", "r²SCAN relaxation, 6 runs (77 to 82 atoms): 34 to 54 s each on 16 vCPUs (Intel Xeon).", "r²SCAN single point, 6 runs (77 to 82 atoms): 6 to 10 s each on 16 vCPUs (Intel Xeon).", "HSE06 single point, 6 runs (77 to 82 atoms): 14 to 32 s each on 16 vCPUs (Intel Xeon)."]}